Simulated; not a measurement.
{"formula": "AgBi3O2(PO4)2", "space_group": "P1", "property": "surface energy and band edges", "of": {"face": "(0 1 -1)", "terminations": ["O, with O at 0.62 Å and AgP at 1.15 Å beneath it as cut", "O, with O at 0.59 Å and P at 1.14 Å beneath it as cut"]}, "method": {"name": "r²SCAN on a slab", "program": "dft"}, "notes": ["The cut parts a slightly buckled plane of atoms, and a face that ends in the whole plane can have very different values.", "The cut breaks 11.8 Bi–O (2.35 to 2.69 Å) and 2.4 Ag–O (2.27 Å) bonds per nm², for the two new faces together.", "The slab's two sides differ, so its energy and stress are their means, and any pair of numbers is in the order of the terminations.", "The slab is bare and stoichiometric. A learned potential (PET-OMat) chose its cut.", "The values leave out spin–orbit coupling.", "The remaining notes are on the crystal's structure and ground state.", "r²SCAN puts Cu's and Ag's filled d levels too high, so such a compound's gap is typically 0.8 to 1.5 eV too narrow, and can close.", "With spin–orbit coupling a gap in r²SCAN is usually too narrow, so it needn't be nearer the real one than the gap without."], "caution": "Some of these results are doubtful; see the notes after them.", "values": {"mean_surface_energy_J_per_m2": null, "ionisation_energy_eV": null, "electron_affinity_eV": null}, "structure": {"cell": {"a": 5.673, "b": 6.636, "c": 6.885, "alpha": 105.64, "beta": 109.56, "gamma": 99.34}, "sites": [["Ag", "1a", 0, 0, 0], ["Bi", "1a", 0.18, 0.5857, 0.072], ["Bi", "1a", 0.4304, 0.1922, 0.7336], ["Bi", "1a", 0.7499, 0.4104, 0.327], ["P", "1a", 0.3911, 0.6506, 0.6555], ["P", "1a", 0.8098, 0.9665, 0.4295], ["O", "1a", 0.2112, 0.6411, 0.4251], ["O", "1a", 0.2132, 0.5123, 0.7303], ["O", "1a", 0.3527, 0.3189, 0.064], ["O", "1a", 0.5036, 0.8876, 0.8157], ["O", "1a", 0.5965, 0.0818, 0.4408], ["O", "1a", 0.6054, 0.5406, 0.6436], ["O", "1a", 0.6696, 0.7254, 0.2754], ["O", "1a", 0.8249, 0.3502, 0.0138], ["O", "1a", 0.9751, 0.0839, 0.3334], ["O", "1a", 0.9912, 0.9746, 0.6555]], "relaxed_in": "r²SCAN", "starting_structure": "a guess, made by putting other elements into another crystal's structure, and relaxing or resizing it with learned potentials", "slab": {"atoms": 48, "thickness_A": 16.1, "surface_cell": {"a": 5.67, "b": 7.79, "gamma": 107.1}}}, "ground_state": {"method": "r²SCAN", "program": "dft", "energy_above_hull_meV_per_atom": 5, "magnetic_order": "none"}, "notes_on_the_results": {"notes": ["As cut, the slab has an electric field inside, from a polar cut or from charge that passes between its sides, and it wasn't relaxed. Another termination of this face needn't have one. Such a field tilts a slab's levels, and makes its energy depend on its thickness. So its figures are unreliable, and none is given as a value."], "on_the_method": {"known_error": "None applies, since it gives no value."}}, "run_times": {"this_property": ["The learned potential PET-OMat, first guess at the structure, which DFT may not use (16 atoms): 11 s on 4 vCPUs (AMD EPYC).", "The learned potential PET-OMat, screening and relaxations of candidate slabs, 5 runs (at most 128 atoms): from 2.2 min (1 face) to 12 min (16 faces) on 16 vCPUs, summing to 23 min.", "r²SCAN single point, 18 runs: from 6 s (32 atoms, 24 k-points) to 7.3 min (96 atoms, 40 k-points, cell with vacuum) on 16 vCPUs, summing to 29 min.", "r²SCAN single point, 6 runs: from 25 s (16 atoms, 48 k-points) to 33 s (16 atoms, 64 k-points) on 4 vCPUs (Intel Xeon), summing to 2.9 min.", "r²SCAN relaxation in a fixed cell, 2 runs (9 k-points, cell with vacuum): 47 s (32 atoms, 10 steps) and 71 s (48 atoms, 9 steps) on 16 vCPUs (Intel Xeon).", "r²SCAN single point with band energies (48 atoms, 16 k-points, bands at 29 k-points, cell with vacuum): 90 s on 16 vCPUs (Intel Xeon).", "r²SCAN single point with band energies, 2 runs (16 atoms, bands at 1 k-point): 22 s (48 k-points) and 23 s (36 k-points) on 4 vCPUs (Intel Xeon).", "HSE06 single point with band energies (16 atoms, 48 k-points, bands at 3 k-points): 52 s on 16 vCPUs (Intel Xeon).", "HSE06 single point (32 atoms, 6 k-points, cell with vacuum): 27 s on 16 vCPUs (AMD EPYC).", "Together these used 15 vCPU-hours.", "These runs were for 7 cuts of its faces together."]}}